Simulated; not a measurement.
{"reaction": "SiH(N(CH3)2)3 + HCOOH → SiH(N(CH3)2)2(OCHO) + HN(CH3)2", "what": "Protolysis in the gas: the HCOO of HCOOH takes the place of N(CH3)2 on Si, and that leaves with its H.", "about": "One reaction of two uncharged molecules in the gas. The first is a precursor for atomic layer or chemical vapour deposition, a fragment of one or the product of its earlier exchanges, and the other a co-reactant, etchant, by-product or radical that it may meet. Such reactions run where doses overlap, and are only analogues of those on a surface. The reaction was listed by rule, so the same pair may react faster in another way, and its molecules may never have been made. Each is taken as a monomer, though some, such as BH3 and many of Al's, dimerise. Formulas show which atoms are joined, and no multiple bonds.", "method": {"program": "PySCF 2.15.1, in Gaussian basis sets with density fitting. Elements beyond Kr have scalar-relativistic core potentials, and lighter ones no relativity.", "search": "The learned potential OrbMol-v2 searched each molecule's shapes, conformers and spins. It sought the path from random guesses with the bonds half made, and by drawing the free molecules together, and followed each saddle down on both sides. Isomers of one complex are taken to interconvert freely.", "structures": "The lowest few forms of each molecule and the lowest path's saddles were relaxed in ωB97X-D3(BJ), in def2-TZVP with def2-SVP on C and H. So were that path's intermediates, and the reactants' complex and the deepest one where the potential binds them by over 34 kJ/mol, in one whole spin. That functional also gave the harmonic vibrations (by finite differences), the dipoles, the Mayer bond orders and the Hirshfeld charges, whose free atoms are spherical, spin-restricted Hartree–Fock ones.", "energies": "Single points on those structures in def2-TZVPD, with no counterpoise correction. ωB97M-V is the main method, and each molecule has the spin that is lowest in it. Open shells are unrestricted, and so is a singlet saddle, pair's complex or molecule with a partly filled d shell, where ωB97X-D3(BJ) finds that lower. Those states were tested for stability only in that functional, from which the others start. The d⁰ molecules of Cr, Ru and Os were tested too, unless a doubt says otherwise, but are taken as open shells only where all four functionals prefer that by 8 kJ/mol or more, since exact exchange favours it. Other singlet molecules are restricted and untested. r²SCAN has no exact exchange, and usually puts barriers too low. Spin–orbit coupling is left out, but for the levels of free O, OH and halogen atoms, which are from separate first-order PBE0 runs in our DFT code.", "thermal_terms": "Ideal gases at 1 bar, of rigid rotors with unscaled harmonic vibrations, each in one conformer. The entropy of modes under about 100 cm⁻¹ is damped by Grimme's formula. All the methods share these terms.", "rates": "Transition-state theory from the free reactants over each saddle, with Eckart's tunnelling. That is in series with their meeting, as hard spheres 5 Å across, and with the products' parting, by detailed balance with such a meeting (or for a single product, with its falling apart at kT/h). They're forward rates, in the limit of high pressure, with any complex in a steady state. An error of 10 kJ/mol changes one eightfold at 300 °C. The shared entropies' error can be tenfold too, and isn't in the spread."}, "known_errors": ["Against measurements on small molecules, ωB97M-V missed three of our five marks. Its reaction enthalpies are off by 7 kJ/mol on average (8%) in 27 cases with no transition metal, which passed, and by 20 (24%) in 14 with one, which missed. Its 16 rates of abstraction are off threefold on average, which passed. Its 12 other rates are off twentyfold, and their changes between like cases by 106%, which missed. The worst are its only two of transition metals: Ti(NMe2)4 with NH3 is ten million times too slow, for no known reason, and Fe(CO)4 with H2, which changes spin, 20,000 times too fast. Its 20 activation energies are off by 7 kJ/mol (42%), which missed. In that order CCSD(T), which lacks that Ti case, is off by 6%, 16%, elevenfold, eightfold and 21%. Four more cases have no calculated rate. Nearly all the rates are of silanes and germanes, and none is of Mo, W, Ru, Rh or Ir, nor of an exchange between centres, a silylation, an addition to an oxo or a transfer of O.", "In 47 random cases with a rate, most of them small, a separate search from other random starts gave one over ten times higher in 1 (2%), by 300,000 times, and over ten times lower in 2.", "DFT refines only the potential's lowest saddle for a stage, unless that fails. "], "molecules": {"SiH(N(CH3)2)3": {"spin": "singlet", "reacting_bonds": ["Si–N 1.72 Å, order 1.14"], "charges_e": ["Si +0.41"], "dipole_D": 1.03, "symmetry_number": 3}, "HCOOH": {"spin": "singlet", "reacting_bonds": ["H–O 0.97 Å, order 0.95"], "dipole_D": 1.52, "symmetry_number": 1}, "SiH(N(CH3)2)2(OCHO)": {"spin": "singlet", "reacting_bonds": ["Si–O 1.71 Å, order 0.91; summed over that group's 2 donor atoms, 0.98"], "charges_e": ["Si +0.46"], "dipole_D": 2.36, "symmetry_number": 1}, "HN(CH3)2": {"spin": "singlet", "reacting_bonds": ["H–N 1.01 Å, order 0.98"], "dipole_D": 1.07, "symmetry_number": 1}}, "reaction_enthalpy_at_298_K_kJ_mol": {"ωB97M-V": -40.7, "PW6B95-D3(BJ)": -44.0, "PBE0-D3(BJ)": -36.9, "r²SCAN-D4": -42.4, "range": "7.1 kJ/mol, 17% of their mean size", "signs": "agree"}, "of_which_zero_point_kJ_mol": 3.3, "reaction_entropy_at_298_K_J_mol_K": 10.2, "ωB97M-V_reaction_free_energy_at_1_bar_kJ_mol": {"100 °C": -44.6, "200 °C": -45.8, "300 °C": -46.9, "400 °C": -48.1}, "paths": [{"whole_spin": "singlet", "tries": 208, "path": "The lowest found. A lower one may exist.", "stages": [{"saddle_between": "the reactants' complex and the products' complex, by descents in DFT", "imaginary_mode_cm-1": "76i", "enthalpy_over_the_free_reactants_at_298_K_kJ_mol": {"ωB97M-V": -26.9, "PW6B95-D3(BJ)": -25.7, "PBE0-D3(BJ)": -29.3, "r²SCAN-D4": -36.8, "range": "11.1 kJ/mol, 37% of their mean size", "signs": "agree"}, "of_which_zero_point_kJ_mol": 4.4, "entropy_at_298_K_J_mol_K": -192.4, "parting": ["Si–N 1.83 Å, order 0.83", "H–O 1.37 Å, order 0.45"], "forming": ["Si–O 2.82 Å, order 0.13", "H–N 1.16 Å, order 0.60"], "charge_on_the_first_reactants_atoms_e": 0.34, "structure_Å": "C 0.00 0.00 0.00; H 0.81 -0.40 0.64; H -0.62 -0.85 -0.33; H -0.63 0.66 0.63; N 0.54 0.70 -1.14; C 1.43 1.79 -0.78; H 2.28 1.43 -0.18; H 1.84 2.27 -1.69; H 0.91 2.57 -0.19; Si 0.14 0.28 -2.76; H -0.50 -1.03 -2.61; N 1.52 0.58 -3.71; C 1.52 0.96 -5.11; H 0.58 1.44 -5.41; H 1.67 0.09 -5.77; H 2.34 1.68 -5.30; C 2.79 0.02 -3.28; H 2.74 -0.29 -2.23; H 3.60 0.76 -3.39; H 3.06 -0.87 -3.88; N -1.16 1.44 -3.34; C -2.44 1.11 -2.68; H -2.72 0.08 -2.94; H -2.35 1.21 -1.59; H -3.22 1.79 -3.05; C -0.80 2.86 -3.15; H -1.56 3.49 -3.64; H 0.18 3.05 -3.61; H -0.76 3.11 -2.08; O -0.89 -0.89 -5.11; C -1.52 -0.19 -5.91; H -1.87 -0.64 -6.87; O -1.81 1.05 -5.75; H -1.39 1.28 -4.47"}], "lowest_complexes_found": [{"what": "the reactants' complex", "enthalpy_over_the_free_reactants_at_298_K_kJ_mol": {"ωB97M-V": -41.0, "PW6B95-D3(BJ)": -40.7, "PBE0-D3(BJ)": -42.5, "r²SCAN-D4": -45.0, "range": "4.3 kJ/mol, 10% of their mean size", "signs": "agree"}, "entropy_at_298_K_J_mol_K": -166.3, "parting": ["Si–N 1.75 Å, order 0.99", "H–O 1.01 Å, order 0.86"], "forming": ["Si–O 3.57 Å, order 0.00", "H–N 1.74 Å, order 0.10"], "charge_on_the_first_reactants_atoms_e": 0.1}]}], "rates": {"°C": [100, 200, 300, 400], "log10_rate_constant_cm3_per_molecule_and_s": {"ωB97M-V": [-12.7, -13.3, -13.6, -13.8], "PW6B95-D3(BJ)": [-12.9, -13.4, -13.7, -13.9], "PBE0-D3(BJ)": [-12.3, -13.0, -13.4, -13.6], "r²SCAN-D4": [-11.3, -12.2, -12.7, -13.0], "range": [1.6, 1.2, 1.0, 0.9]}, "ωB97M-V_log10_chance_per_collision": [-3.2, -3.9, -4.3, -4.5], "ωB97M-V_limited_at_300_°C_by": "a saddle", "ωB97M-V_tunnelling_factor_at_the_highest_saddle": [1.0, 1.0, 1.0, 1.0]}, "doubts": ["Some of these results are doubtful; see the notes after them."], "notes_on_the_results": {"doubts": ["Its highest saddle lies below the free reactants in electronic energy, where transition-state theory overstates the rate. No barrier was sought on the way into the complex before it."]}, "run_times": ["search over shapes, conformers and spins, with the learned potential OrbMol-v2 (29 atoms): 83 s on 16 vCPUs (AMD EPYC).", "ωB97X-D3(BJ) relaxations and vibrations, and single points in four functionals, in PySCF, 2 runs (24 to 29 atoms): 1,350 to 1,733 s each on 16 vCPUs (AMD EPYC).", "search over shapes, conformers and spins, with the learned potential OrbMol-v2, 3 runs (5 to 24 atoms): 21 to 155 s each on 4 vCPUs (AMD EPYC).", "ωB97X-D3(BJ) relaxations and vibrations, and single points in four functionals, in PySCF, 2 runs (5 to 10 atoms): 63 to 95 s each on 4 vCPUs (AMD EPYC).", "search for a reaction's path, with the learned potential OrbMol-v2, 2 runs (34 atoms): 2,176 to 2,359 s each on 16 vCPUs (AMD EPYC).", "ωB97X-D3(BJ) saddle search and vibrations, and single points in four functionals, in PySCF (34 atoms): 9,152 s on 16 vCPUs (AMD EPYC).", "ωB97X-D3(BJ) relaxation of a complex, its vibrations, and single points in four functionals, in PySCF (34 atoms): 4,775 s on 16 vCPUs (AMD EPYC)."]}